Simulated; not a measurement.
{"series": "Wet etching by F⁻, with 1 further water molecule: Si–SiH₃, with H or SiH₃ on the centre", "what_changes": "the number of SiH₃ groups on the centre", "about": "These values are gathered from the members' own records, and the series may have further members that aren't given here. A pair of members is compared in the methods that have both. The methods disagree on it if two put it in opposite orders, each by more than any stated margin, and it's otherwise too close to tell if one is within that margin. Signs are counted likewise. A percentage is null where the mean size is within the margin. Agreement between methods doesn't show that they're right.", "quantities": [{"quantity": "the free-energy barrier at 25 °C, in kJ/mol, as the largest rise from the separate reactants, their complex or an intermediate", "methods_and_checks": ["Each cluster is a free molecule, whose name gives the bond that breaks after a dash, or as atoms 1 and 2 of its SMILES, and one step's rate isn't a film's etch rate. The functionals' values are def2-TZVPD single points by PySCF 2.15.1, in SMD water unless another continuum is named, on B3LYP-D4's structures, which a learned potential proposed, and with B3LYP-D4's vibrations. Any CCSD(T) is Psi4 1.11's DLPNO, with MP2's correction to the basis limit and ωB97M-V's solvation. The separate reactants are the cluster alone, and the etchant with its waters, each at 1 mol/L but for water, which is pure. Every method's barrier is along the path whose top is the lowest found by ωB97M-V, though it may start from a minimum beside that path, and every method's highest free energy is on that same path, which needn't be the lowest by the other methods. These calculations missed their check against measurements. ωB97M-V's barriers are 13 kJ/mol (17%) off on average for molecules in water, and order 49 of 53 clearly different pairs rightly, but its differences are about as far off as the measured ones are large. Against films' etch rates it's 27 kJ/mol (30%) off for Si, Ge and their compounds, and 44 (54%) too low for metals' oxides. It orders only 24 of 35 clear pairs of films rightly, and wrongly makes nitride faster than silica in dilute HF, and Ge slower than Si in H₂O₂.", "The continuum alone hydrates a small ion too weakly, so with few waters the separate reactants lie too high, by tens of kJ/mol where there are none, and the levels above them are too low. The barrier can still be much higher, with so little water to carry a proton or hydrate the group that leaves."], "members": [{"member": "SiH₃–SiH₃", "note": "Associative. Its record lists a doubt.", "ωB97M-V": 45.3, "PBE0-D3(BJ)": 58.1, "r²SCAN-D4": 52.3, "LC-ωPBE-D3(BJ)": 72.3, "CCSD(T)": 49.7, "ωB97M-V in C-PCM": 43.2}, {"member": "SiH₂(SiH₃)–SiH₃", "note": "Associative. Its record lists a doubt.", "ωB97M-V": 57.0, "PBE0-D3(BJ)": 70.7, "r²SCAN-D4": 64.6, "LC-ωPBE-D3(BJ)": 83.5, "CCSD(T)": 63.9, "ωB97M-V in C-PCM": 55.0}, {"member": "SiH(SiH₃)₂–SiH₃", "note": "Associative.", "ωB97M-V": 71.3, "PBE0-D3(BJ)": 84.7, "r²SCAN-D4": 79.1, "LC-ωPBE-D3(BJ)": 97.0, "CCSD(T)": 83.9, "ωB97M-V in C-PCM": 70.1}], "agreement": {"margin": 4.0, "all methods": {"on_each_member's_sign": {"agree": 3, "disagree": 0}, "on_each_pair's_order": {"agree": 3, "disagree": 0}}, "PBE0-D3(BJ) against ωB97M-V": {"on_each_member's_sign": {"agree": 3, "disagree": 0}, "on_each_pair's_order": {"agree": 3, "disagree": 0}, "mean_difference": 13.3, "mean_absolute_difference_as_percent_of_the_mean_size": 23.0, "mean_absolute_difference_in_changes_between_members_as_percent_of_their_mean_size": 3.5}, "r²SCAN-D4 against ωB97M-V": {"on_each_member's_sign": {"agree": 3, "disagree": 0}, "on_each_pair's_order": {"agree": 3, "disagree": 0}, "mean_difference": 7.47, "mean_absolute_difference_as_percent_of_the_mean_size": 12.9, "mean_absolute_difference_in_changes_between_members_as_percent_of_their_mean_size": 3.1}, "LC-ωPBE-D3(BJ) against ωB97M-V": {"on_each_member's_sign": {"agree": 3, "disagree": 0}, "on_each_pair's_order": {"agree": 3, "disagree": 0}, "mean_difference": 26.4, "mean_absolute_difference_as_percent_of_the_mean_size": 45.6, "mean_absolute_difference_in_changes_between_members_as_percent_of_their_mean_size": 5.0}, "CCSD(T) against ωB97M-V": {"on_each_member's_sign": {"agree": 3, "disagree": 0}, "on_each_pair's_order": {"agree": 3, "disagree": 0}, "mean_difference": 7.97, "mean_absolute_difference_as_percent_of_the_mean_size": 13.8, "mean_absolute_difference_in_changes_between_members_as_percent_of_their_mean_size": 31.5}, "ωB97M-V in C-PCM against ωB97M-V": {"on_each_member's_sign": {"agree": 3, "disagree": 0}, "on_each_pair's_order": {"agree": 3, "disagree": 0}, "mean_difference": -1.77, "mean_absolute_difference_as_percent_of_the_mean_size": 3.1, "mean_absolute_difference_in_changes_between_members_as_percent_of_their_mean_size": 3.5}}}, {"quantity": "the path's highest free energy above the separate reactants at 25 °C, in kJ/mol", "methods_and_checks": ["Each cluster is a free molecule, whose name gives the bond that breaks after a dash, or as atoms 1 and 2 of its SMILES, and one step's rate isn't a film's etch rate. The functionals' values are def2-TZVPD single points by PySCF 2.15.1, in SMD water unless another continuum is named, on B3LYP-D4's structures, which a learned potential proposed, and with B3LYP-D4's vibrations. Any CCSD(T) is Psi4 1.11's DLPNO, with MP2's correction to the basis limit and ωB97M-V's solvation. The separate reactants are the cluster alone, and the etchant with its waters, each at 1 mol/L but for water, which is pure. Every method's barrier is along the path whose top is the lowest found by ωB97M-V, though it may start from a minimum beside that path, and every method's highest free energy is on that same path, which needn't be the lowest by the other methods. These calculations missed their check against measurements. ωB97M-V's barriers are 13 kJ/mol (17%) off on average for molecules in water, and order 49 of 53 clearly different pairs rightly, but its differences are about as far off as the measured ones are large. Against films' etch rates it's 27 kJ/mol (30%) off for Si, Ge and their compounds, and 44 (54%) too low for metals' oxides. It orders only 24 of 35 clear pairs of films rightly, and wrongly makes nitride faster than silica in dilute HF, and Ge slower than Si in H₂O₂.", "The continuum alone hydrates a small ion too weakly, so with few waters the separate reactants lie too high, by tens of kJ/mol where there are none, and the levels above them are too low. The barrier can still be much higher, with so little water to carry a proton or hydrate the group that leaves."], "members": [{"member": "SiH₃–SiH₃", "ωB97M-V": 45.3, "PBE0-D3(BJ)": 58.1, "r²SCAN-D4": 52.3, "LC-ωPBE-D3(BJ)": 72.3, "CCSD(T)": 49.7, "ωB97M-V in C-PCM": 43.2}, {"member": "SiH₂(SiH₃)–SiH₃", "ωB97M-V": 57.0, "PBE0-D3(BJ)": 70.7, "r²SCAN-D4": 64.6, "LC-ωPBE-D3(BJ)": 83.5, "CCSD(T)": 63.9, "ωB97M-V in C-PCM": 55.0}, {"member": "SiH(SiH₃)₂–SiH₃", "ωB97M-V": 71.3, "PBE0-D3(BJ)": 84.7, "r²SCAN-D4": 79.1, "LC-ωPBE-D3(BJ)": 97.0, "CCSD(T)": 83.9, "ωB97M-V in C-PCM": 70.1}], "agreement": {"margin": 4.0, "all methods": {"on_each_member's_sign": {"agree": 3, "disagree": 0}, "on_each_pair's_order": {"agree": 3, "disagree": 0}}, "PBE0-D3(BJ) against ωB97M-V": {"on_each_member's_sign": {"agree": 3, "disagree": 0}, "on_each_pair's_order": {"agree": 3, "disagree": 0}, "mean_difference": 13.3, "mean_absolute_difference_as_percent_of_the_mean_size": 23.0, "mean_absolute_difference_in_changes_between_members_as_percent_of_their_mean_size": 3.5}, "r²SCAN-D4 against ωB97M-V": {"on_each_member's_sign": {"agree": 3, "disagree": 0}, "on_each_pair's_order": {"agree": 3, "disagree": 0}, "mean_difference": 7.47, "mean_absolute_difference_as_percent_of_the_mean_size": 12.9, "mean_absolute_difference_in_changes_between_members_as_percent_of_their_mean_size": 3.1}, "LC-ωPBE-D3(BJ) against ωB97M-V": {"on_each_member's_sign": {"agree": 3, "disagree": 0}, "on_each_pair's_order": {"agree": 3, "disagree": 0}, "mean_difference": 26.4, "mean_absolute_difference_as_percent_of_the_mean_size": 45.6, "mean_absolute_difference_in_changes_between_members_as_percent_of_their_mean_size": 5.0}, "CCSD(T) against ωB97M-V": {"on_each_member's_sign": {"agree": 3, "disagree": 0}, "on_each_pair's_order": {"agree": 3, "disagree": 0}, "mean_difference": 7.97, "mean_absolute_difference_as_percent_of_the_mean_size": 13.8, "mean_absolute_difference_in_changes_between_members_as_percent_of_their_mean_size": 31.5}, "ωB97M-V in C-PCM against ωB97M-V": {"on_each_member's_sign": {"agree": 3, "disagree": 0}, "on_each_pair's_order": {"agree": 3, "disagree": 0}, "mean_difference": -1.77, "mean_absolute_difference_as_percent_of_the_mean_size": 3.1, "mean_absolute_difference_in_changes_between_members_as_percent_of_their_mean_size": 3.5}}}]}